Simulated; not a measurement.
{"formula": "NH4SbO2", "space_group": "P2_1/c", "property": "band gap", "method": {"name": "HSE06, without phonons or spin–orbit coupling, but for the values that name the coupling", "program": "dft", "known_error": "In our tests on 150 semiconductors to which it gave 1 to 4 eV, HSE06 missed the measured gap by 0.3 eV on average, and was up to about 1 eV too narrow in ionic ones."}, "notes": ["HSE06's band edges were sought on its k-mesh, at points where the ground state's bands lie at or near their edges, and where its own levels pointed to a narrower gap. So a place that symmetry doesn't fix is usually taken from those bands, and is only rough.", "The change that spin–orbit coupling makes to the gap is from HSE06 made self-consistent with it.", "Coordinates of k are in the reciprocal axes of the conventional cell."], "structure": {"cell": {"a": 5.283, "b": 4.773, "c": 12.63, "beta": 92.69}, "sites": [["N", "4e", 0.2472, 0.2466, 0.005], ["H", "4e", 0.0916, 0.2489, 0.0525], ["H", "4e", 0.2417, 0.0633, 0.9586], ["H", "4e", 0.2407, 0.0736, 0.4563], ["H", "4e", 0.4148, 0.2495, 0.0508], ["Sb", "4e", 0.2645, 0.724, 0.2485], ["O", "4e", 0.2336, 0.7438, 0.8985], ["O", "4e", 0.3696, 0.1786, 0.7519]], "relaxed_in": "r²SCAN+rVV10", "starting_structure": "a guess, made by putting other elements into another crystal's structure, and relaxing or resizing it with learned potentials"}, "values": {"band_gap_eV": 3.89, "gap_type": "indirect", "valence_top_at": "near k = (0.23, 0, 0)", "conduction_bottom_at": "near k = (0.5, 0.36, 0)", "least_direct_gap_eV": 4.27, "least_direct_gap_at": "near k = (0.49, 0.33, 0.06)", "band_gap_with_spin_orbit_eV": 3.88, "least_direct_gap_with_spin_orbit_eV": 4.25}, "ground_state": {"method": "r²SCAN+rVV10", "program": "dft", "energy_above_hull_meV_per_atom": 0, "band_gap_eV": 3.22, "band_gap_with_spin_orbit_eV": 3.21, "magnetic_order": "none"}, "run_times": {"this_property": ["HSE06 single point with band energies, 2 runs (32 atoms): 10 s (18 k-points, bands at 7 k-points) and 13 s (12 k-points, bands at 3 k-points) on 16 vCPUs.", "HSE06+SOC single point with band energies (32 atoms, 12 k-points, bands at 3 k-points): 57 s on 16 vCPUs (AMD EPYC).", "Together these used 21 vCPU-minutes."]}}